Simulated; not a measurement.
{"property": "local vibrational modes of a defect", "host": "α-Al₂O₃", "formula": "Al2O3", "defect": "C on a site of O paired with C on a site of O", "symbol": "C_O–C_O", "charge": "-1", "space_group_of_the_host": "R-3c", "series": ["Local modes of C on a site of O paired with another defect, in α-Al₂O₃", "Local modes of C_O–C_O in α-Al₂O₃, by charge", "Local modes of C_O–C_O(-1) across hosts"], "method": "Every value is calculated by DFT, and not measured, in the plane-wave PAW program VASP 6.6.1, and is in the meta-GGA r²SCAN unless it's under another method's name. The cell has 80 sites, on the lattice of r²SCAN in our DFT code, with one mean-value k-point, a cutoff of 500 eV and the PAW files Al, C_GW_new and O_GW_new. Its charge has a uniform background, and its forces no correction for that. Each run began with a rough one in PBEsol, from neutral atoms, whose mismatch in charge can set off a BRMIX warning there. The form and spin that it starts from were the lowest at this charge in HSE06, in a search of many sites, shapes and spins in our DFT code, on an earlier build, in which this charge is stable for some Fermi levels. That leaves out states whose carrier spreads into the host's bands. Such a search misses a lower form in about 4% of cases. r²SCAN relaxed that start, and moved each light atom (C#2 and C#1) by ±0.02 Å along three axes. The other force constants began as the perfect supercell's in r²SCAN, with guessed springs for new bonds. Those that a local mode needs were then calculated, by further moves along it, until at least 95% of it lay along calculated moves. That analysis is by our own code. To compare methods, the screened hybrid HSE06 and the GGAs PBEsol and RPBE were each set to relax the defect in that cell, and to move it there along the highest of those modes, up to three (only the highest of a degenerate set), allowing for a small change in their shape. All keep that one lattice. Each method's own would change its values. There is no dispersion term, spin–orbit coupling, temperature or zero-point expansion of the lattice.", "lab_check": "For modes of heavier atoms, r²SCAN passed a check against 45 measured lines in semiconductors, with none in an oxide. It found no mode for one. Its harmonic values of the rest were 2.0% off on average and 9% at worst, and its changes between defects in one host were 8% off, with the right sign in 269 of the 270 that were over 3%. HSE06 was about 2% off, and PBEsol and RPBE 3 to 4% too low. Over both H and heavier atoms, 45 isotope shifts were 4.6% off. Most of the measured lines were read in abstracts, reviews and tables, and no mode in a gap of the host's bands was among them.", "known_error": "In 95 defects in oxides, nitrides and other crystals with wide gaps, a cell of about twice this size changed local modes by 0.5% on average and 2.6% at most, but for one that relaxed otherwise. A 2×2×2 k-mesh changed those of about 120 defects by 0.2% on average and 3% at most. Harder PAW files at 950 eV changed 115 defects' modes by 0.5% on average and 7% at most. Moving every atom changed three defects' by at most 0.2%. A mode near a band's edge can count as local in one cell and not in another, and one can be missed if it's weakly localised, above all in a gap, or if it lies mostly on a displaced neighbour. Under 1,000 cm⁻¹ HSE06's values, which come from its forces, are now and then rough. ", "definitions": "A local mode here lies outside the perfect crystal's phonon bands (over 1% above their top, or in a gap and 2.5% clear of them), and has at least 30% of its kinetic energy on the light atoms and their neighbours. The defect's other atoms may have modes of their own, which are given apart, and only where they were calculated and lie over 2% above the bands. The point group is that of the atoms within about 3 Å of the defect, to 0.05 Å. Modes that it makes degenerate are given as one, at their mean, since the cell's shape and its k-points can split them, and can lower the point group too. Wavenumbers are harmonic unless they're called anharmonic, and are for each element's commonest isotope. Whether a mode shows in infrared absorption or Raman scattering isn't calculated. A light atom's force constants and own wavenumbers are with every other atom held, along its three principal axes, and aren't lines of a spectrum. Its quartiles are those of the wavenumbers among which its kinetic energy along that axis is shared once all atoms move. Inside the host's bands these are rough, since they rest mostly on the perfect crystal's force constants, and are no sharp lines. A small v is a vacancy.", "structure_in_r²SCAN": {"shape": "One C lies 0.70 Å from a 4-fold site of O, with 1 C at 1.62 Å, 3 Al at 1.93 to 1.99 Å and 1 O at 2.51 Å. One C lies 0.46 Å from a 4-fold site of O, with 1 C at 1.62 Å and 4 Al at 1.91 to 2.13 Å. Those two atoms are 1.62 Å apart.", "point_group": "C1", "atoms_Å": {"C#1": "0.000 0.000 0.000", "C#2": "-0.341 -0.963 -1.253", "Al#3": "-1.313 0.203 -2.417", "Al#4": "1.196 -1.504 -0.242", "Al#5": "-1.380 0.066 1.354", "Al#6": "-1.325 -2.572 -0.726", "Al#7": "1.110 1.403 -0.867", "Al#8": "1.081 -1.122 -2.831", "Al#9": "3.551 0.143 -2.506", "O#10": "1.996 0.076 -1.723"}, "largest_force_left_eV/Å": 0.009}, "electrons_in_r²SCAN": {"net_spin_μB": 1, "moments_in_the_atoms'_spheres_μB": {"C#1": 0.33, "C#2": 0.11}, "least_gap_within_one_spin_at_the_k_point_eV": 1.22, "energies_of_other_net_spins_above_it_unrelaxed_eV": {"3 μB": 4.17}}, "top_of_the_host's_phonon_bands_in_r²SCAN": "877 cm⁻¹, from the force constants of a perfect cell of 190 sites. Those lack the long-range field of the longest longitudinal optical waves, which may lie higher, or in a gap. Without that field a gap among the optical bands can also close, and a mode in it then isn't listed.", "local_modes": [{"r²SCAN_wavenumber_cm⁻¹": 987, "degeneracy": 1, "lies": "13% above the host's phonon bands", "shares_of_its_kinetic_energy": {"C#2": 0.7, "Al#4": 0.08, "C#1": 0.07, "Al#3": 0.04}, "moves_for_a_longest_of_1": {"C#1": "0.17 -0.15 -0.24", "C#2": "0.56 -0.48 0.68", "Al#3": "-0.09 0.09 -0.11", "Al#4": "-0.19 0.08 -0.07", "Al#5": "-0.05 0.01 0.04", "Al#6": "0.00 0.04 -0.03", "O#10": "-0.07 -0.01 0.07"}, "changes_of_bonds_with_those_moves": {"C#1–C#2": -0.6, "C#2–Al#3": 1.16, "C#2–Al#4": -1.16, "C#2–Al#6": -0.33, "C#2–Al#8": 0.1, "C#1–Al#5": 0.35, "C#1–Al#4": -0.42}, "direction_of_C#2's_move": "47° from the c axis", "isotopes_in_r²SCAN": [{"change": "¹³C in place of ¹²C at C#2 and C#1", "wavenumber_cm⁻¹": 958, "shift_cm⁻¹": -29.4}], "by_method_cm⁻¹": {"r²SCAN": 987, "HSE06": 987, "PBEsol": 973, "RPBE": 981, "r²SCAN with harder PAW files at 950 eV": 987}, "methods'_range_as_%_of_their_mean": 1.5}, {"r²SCAN_wavenumber_cm⁻¹": 920, "degeneracy": 1, "lies": "5% above the host's phonon bands, but so near them that the longest longitudinal optical waves, which the cell lacks, may reach it", "shares_of_its_kinetic_energy": {"O#10": 0.36, "C#1": 0.31, "C#2": 0.11, "Al#9": 0.08, "Al#5": 0.04}, "moves_for_a_longest_of_1": {"C#1": "0.73 -0.19 -0.66", "C#2": "-0.07 0.56 -0.18", "Al#3": "0.00 -0.06 0.05", "Al#5": "-0.18 0.02 0.17", "Al#6": "-0.04 -0.07 0.02", "Al#7": "0.03 -0.11 -0.02", "Al#8": "0.05 -0.04 -0.03", "Al#9": "0.29 -0.02 -0.17", "O#10": "-0.77 0.19 0.52"}, "changes_of_bonds_with_those_moves": {"C#1–C#2": -0.65, "C#2–Al#3": -0.55, "C#2–Al#4": 0.31, "C#2–Al#6": 0.56, "C#1–Al#5": 1.24, "C#1–Al#4": -0.71, "C#1–Al#7": -0.61}, "direction_of_C#1's_move": "49° from the c axis", "isotopes_in_r²SCAN": [{"change": "¹³C in place of ¹²C at C#2 and C#1", "wavenumber_cm⁻¹": 910, "shift_cm⁻¹": -10.5}, {"change": "¹⁸O in place of ¹⁶O at O#10", "wavenumber_cm⁻¹": 908, "shift_cm⁻¹": -12.7}], "by_method_cm⁻¹": {"r²SCAN": 920, "HSE06": 919, "PBEsol": 902, "RPBE": 916, "r²SCAN with harder PAW files at 950 eV": 921}, "methods'_range_as_%_of_their_mean": 2.0}], "light_atoms_in_r²SCAN": [{"atom": "C#2", "neighbours_Å": {"C#1": 1.617, "Al#3": 1.913, "Al#4": 1.918, "Al#6": 1.959, "Al#8": 2.13}, "principal_axes": [{"axis": "-0.52 0.56 -0.65", "force_constant_eV/Å²": 36.3, "own_wavenumber_cm⁻¹": 908, "quartiles_cm⁻¹": [920, 990, 990]}, {"axis": "0.77 0.63 -0.09", "force_constant_eV/Å²": 25.0, "own_wavenumber_cm⁻¹": 752, "quartiles_cm⁻¹": [690, 810, 860]}, {"axis": "-0.36 0.54 0.76", "force_constant_eV/Å²": 15.7, "own_wavenumber_cm⁻¹": 597, "quartiles_cm⁻¹": [420, 580, 710]}]}, {"atom": "C#1", "neighbours_Å": {"C#2": 1.617, "Al#5": 1.934, "Al#4": 1.937, "Al#7": 1.988}, "principal_axes": [{"axis": "-0.76 0.23 0.61", "force_constant_eV/Å²": 30.0, "own_wavenumber_cm⁻¹": 825, "quartiles_cm⁻¹": [810, 890, 920]}, {"axis": "-0.14 -0.97 0.19", "force_constant_eV/Å²": 21.2, "own_wavenumber_cm⁻¹": 694, "quartiles_cm⁻¹": [560, 730, 810]}, {"axis": "0.64 0.06 0.77", "force_constant_eV/Å²": 13.4, "own_wavenumber_cm⁻¹": 550, "quartiles_cm⁻¹": [370, 510, 690]}]}], "bonds_by_method_Å": {"C#1–C#2": {"r²SCAN": 1.617, "HSE06": 1.591, "PBEsol": 1.587, "RPBE": 1.604, "r²SCAN with harder PAW files at 950 eV": 1.616}}, "host_crystal": {"primitive_cell_Å": ["-4.7596 0.0000 0.0000", "2.3798 -4.1219 0.0000", "-2.3798 1.3740 4.3321"], "supercell_matrices": {"80 sites": [[-2, -2, 0], [-2, 0, 0], [0, 0, -2]]}}, "run_times": ["r²SCAN relaxation, force constants and local modes, in VASP, in the small cell (80 atoms): 7,755 s on 16 vCPUs (AMD EPYC).", "HSE06 relaxation and displacements, in VASP, in the small cell (80 atoms): 4,517 s on 32 vCPUs (AMD EPYC).", "PBEsol relaxation and displacements, in VASP, in the small cell (80 atoms): 476 s on 16 vCPUs (AMD EPYC).", "RPBE relaxation and displacements, in VASP, in the small cell (80 atoms): 409 s on 16 vCPUs (AMD EPYC).", "r²SCAN relaxation and displacements, in VASP, in the small cell, with harder PAW files at 950 eV (80 atoms): 2,066 s on 16 vCPUs (AMD EPYC).", "r²SCAN single point at another spin, in VASP, in the small cell (80 atoms): 137 s on 16 vCPUs (AMD EPYC)."]}